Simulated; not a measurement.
{"formula": "LaY3Co8P8", "space_group": "P4/mmm", "property": "orbital make-up of the electronic states", "method": {"name": "r²SCAN, with Löwdin's projections of the states", "program": "our DFT code", "known_error": "In our tests on 61 crystals, our DFT code and VASP agreed within 0.05 eV on a centre and 1 point on a share nine times in ten, but another choice of orbitals often changes a share by 10 to 60% of itself, and typically moves a centre by 0.1 eV, or by 0.3 for an early metal's d and 0.7 for a metal's p."}, "notes": ["Our DFT code projects the states on free atoms' orbitals, made orthogonal by Löwdin's method, and our own script averages over energy, so counts and shares are approximate.", "A shell's centre is the mean energy of the middle 80% of its filled states, over all its element's atoms, and its marks are the means around their 10% and 90% points. Its count includes its share of the bonds, so a formally empty shell has one too.", "Energies are from the Fermi level, and states are counted down to −12 eV, or −17 for La 5d, Y 4d and P 3p. A shell may have gaps between its marks, so its centre is a mean and needn't be a level. Weight in a distant band can pull a mark far out, and the centre too.", "Densities of states are of both spins, and are converged to about 5%, except beside narrow peaks and in dips. Those at the Fermi level are averaged over about 0.1 eV, so beside a steep edge they take in its tail.", "The rest of the states lies in shells that aren't named, such as most elements' outer s, or in no orbital, as between the atoms. Most metals' empty p shells aren't projected on, so their neighbours' counts and shares take in part of that weight.", "The d shells of La and Y are wide enough to take in part of the neighbours' states, so their weight in the filled states and at the Fermi level can be too high.", "The f shell of La is empty in the free atom, so its count is mixed in from other states, and its weight in the filled states and at the Fermi level depends much on the projection.", "The remaining notes are on the crystal's structure and ground state.", "r²SCAN can give a metal moments that are too large, or that the real one lacks, and can choose the wrong order."], "caution": "The crystal's structure or ground state is in some doubt; see the notes after the results.", "values": {"filled_shells": {"La 5d": {"electrons_per_atom": 2.2, "centre_eV": -3.09, "lower_mark_eV": null, "upper_mark_eV": -0.4}, "La 4f": {"electrons_per_atom": 0.2, "centre_eV": -1.82, "lower_mark_eV": -5.7, "upper_mark_eV": -0.2}, "Y 4d": {"electrons_per_atom": 2.3, "centre_eV": null, "lower_mark_eV": null, "upper_mark_eV": -0.6}, "Co 3d": {"electrons_per_atom": 8.0, "centre_eV": -2.31, "lower_mark_eV": -4.8, "upper_mark_eV": -0.8}, "P 3p": {"electrons_per_atom": 3.7, "centre_eV": -5.02, "lower_mark_eV": -7.2, "upper_mark_eV": -2.3}}, "states_at_the_fermi_level_per_eV_per_atom": 0.36, "mean_states_per_eV_per_atom_in_ranges_from_the_fermi_level": {"−1.5 to 0 eV": 0.83, "−0.3 to 0 eV": 0.47, "0 to 0.3 eV": 0.33, "0 to 1.5 eV": 0.47}, "shares_at_the_fermi_level_percent": {"Co 3d": 51, "P 3p": 19, "Y 4d": 13, "La 5d": 6, "La 4f": 2, "the rest": 10}, "states_at_the_fermi_level_per_eV_per_atom_of_its_element": {"La 5d": 0.42, "La 4f": 0.11, "Y 4d": 0.31, "Co 3d": 0.46, "P 3p": 0.17}}, "structure": {"cell": {"a": 3.837, "c": 19.416}, "sites": [["La", "1a", 0, 0, 0], ["Y", "1b", 0, 0, 0.5], ["Y", "2h", 0.5, 0.5, 0.2594], ["Co", "4i", 0, 0.5, 0.1398], ["Co", "4i", 0, 0.5, 0.3798], ["P", "2g", 0, 0, 0.1963], ["P", "2g", 0, 0, 0.3215], ["P", "2h", 0.5, 0.5, 0.0824], ["P", "2h", 0.5, 0.5, 0.4376]], "relaxed_in": "r²SCAN", "starting_structure": "a guess, made by putting other elements into another crystal's structure, and relaxing or resizing it with learned potentials"}, "ground_state": {"method": "r²SCAN", "program": "our DFT code", "energy_above_hull_meV_per_atom": 0, "magnetic_order": "antiferromagnetic", "kind_of_order_is_decided_in_this_method": false}, "notes_on_the_results": {"notes": ["Part of Y 4d lies far down, among the s bands, which pull its lower mark down to −10.5 eV, and can pull its centre too, which comes out at −3.59 eV, so neither is given as a value.", "Part of La 5d lies far down, among the s bands, which pull its lower mark down to −9.5 eV, so that isn't given as a value.", "Within 1.5 eV of the Fermi level the density of states, per eV and atom and averaged over about 0.1 eV, is highest (1.37) at the lower end of that range. Within 1.5 eV of the Fermi level it is lowest (0.29) at +0.35 eV.", "The remaining notes are on the crystal's structure and ground state.", "The magnetic order is undecided, since the lowest states are too close to rank with confidence."]}, "run_times": {"this_property": ["Our DFT code, r²SCAN single point with density of states (40 atoms, 243 k-points, 867-point k-mesh for the density of states, spin-polarised): 4.7 min on 16 vCPUs (AMD EPYC)."]}}